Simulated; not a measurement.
{"formula": "RhGeSe", "space_group": "P2_1", "property": "elastic stiffness", "method": {"name": "r²SCAN, from the stresses under strains of about 1% with the atoms relaxed, at 0 K", "program": "dft", "known_error": "In our tests of r²SCAN on semiconductors and insulators without moments, the bulk modulus was typically 6% from the measured one (167 crystals), and the shear modulus 4%, mostly too high (57). The strained cells have tetrahedra with Blöchl's correction."}, "notes": ["The constants are the independent ones, in Voigt's notation, with x along a and y in the plane of a and b.", "The first three moduli are a polycrystal's, as Hill's means of Reuss's and Voigt's bounds, and they give the sound speeds and the Debye temperature. The hydrostatic bulk modulus is a single crystal's, in the limit of zero pressure. The minimum conductivity is Cahill's estimate of what vibrations alone would carry in the same solid fully disordered, at high temperature, and isn't the crystal's.", "An elastically stable crystal can still have unstable vibrations."], "caution": "The crystal's structure or ground state is in some doubt; see the notes after the results.", "structure": {"cell": {"a": 6.163, "b": 6.131, "c": 6.252, "beta": 114.68}, "sites": [["Ge", "2a", 0.15, 0, 0.1243], ["Ge", "2a", 0.345, 0.4949, 0.4286], ["Rh", "2a", 0.2694, 0.1385, 0.5417], ["Rh", "2a", 0.2787, 0.6394, 0.0426], ["Se", "2a", 0.155, 0.7544, 0.6221], ["Se", "2a", 0.3355, 0.2583, 0.936]], "relaxed_in": "r²SCAN", "starting_structure": "a guess, made by putting other elements into a known structure and scaling its cell"}, "values": {"bulk_modulus_GPa": 130, "shear_modulus_GPa": 77.1, "young_modulus_GPa": 193, "poisson_ratio": 0.25, "elastically_stable": true, "elastic_constants_GPa": {"C11": 236, "C12": 71.4, "C13": 73.9, "C22": 278, "C23": 66.0, "C33": 239, "C44": 69.5, "C55": 67.6, "C66": 83.0, "C15": 12.3, "C25": -16.5, "C35": -24.5, "C46": -18.5}, "density_g_per_cm3": 7.88, "hydrostatic_bulk_modulus_GPa": 129, "bulk_modulus_bounds_GPa": [129, 131], "shear_modulus_bounds_GPa": [74.2, 80.1], "universal_anisotropy_index": 0.42, "bulk_over_shear_modulus": 1.68, "young_moduli_along_x_y_z_GPa": [196, 244, 199], "linear_compressibilities_along_x_y_z_per_TPa": [2.58, 2.32, 2.86], "longitudinal_sound_speed_km_per_s": 5.43, "transverse_sound_speed_km_per_s": 3.13, "mean_sound_speed_km_per_s": 3.48, "debye_temperature_K": 396, "minimum_lattice_thermal_conductivity_W_per_m_K": 0.95}, "ground_state": {"method": "r²SCAN", "program": "dft", "energy_above_hull_meV_per_atom": 60, "magnetic_order": "none"}, "notes_on_the_results": {"notes": ["The remaining notes are on the crystal's structure and ground state.", "The crystal lies 60 meV per atom above another structure of this formula, one built by analogy in space group Pbca.", "In r²SCAN, a gap as narrow as this crystal's is often half the real one, or less."]}, "run_times": {"this_property": ["r²SCAN relaxation in a fixed cell for the elastic constants, 8 runs (12 atoms, 11×11×11 k-mesh): from 54 s (8 steps) to 3.0 min (7 steps) on 16 vCPUs, summing to 11 min."]}}